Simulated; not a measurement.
{"material": "R3c Ag₃AsS₃(11-20) on P-3m1 CaCd₂P₂(10-11)", "family": "junctions of semiconductors and insulators", "design": {"substrate": "CaCd2P2", "film": "Ag3AsS3", "fit": 1}, "method": "One abrupt interface between two stoichiometric slabs in vacuum, at 0 K, with the film strained to the substrate. Indices are on the axes of each space group's standard setting. Each crystal was relaxed beforehand in r²SCAN+rVV10 in VASP. The learned potential PET-MAD ranked its faces and endings, and with D3 chose the arrangement, and but for magnetic metals and some other magnets set the film's thinning and inner displacements and each slab's far face, which DFT holds as they are. r²SCAN+rVV10 in our DFT code (PAW, 480 eV, dipole correction) relaxed up to 6 Å on each side of the interface, and the same atoms of each slab alone, for up to three pairs of endings. The values are those of the pair with the highest work of separation less the cost of its two cuts, which is the potential's less what the bare slabs gain in DFT. Band edges are those of the unstrained bulk crystals in HSE06, plus any spin–orbit shift from r²SCAN in VASP, lined up by the atoms' potentials in each slab's middle, and followed to the interface along any field there.", "check_against_measurements": {"summary": "The valence offsets were compared with published measurements on 103 pairs, whatever face was measured, and the conduction offsets on 40, many of them derived from measured gaps. They were 0.91 and 0.93 eV off (root mean square). Half of the valence offsets were within 0.38 eV, but 19 missed by over 1 eV, and the worst by 3.9 eV. Sorted afterwards, those with a face that is said to be made neutral by a partly filled plane, or with a warning of a field, did no better than predicting no change, and those with a gap of over 6 eV were about 1.2 eV off. The work and the dipole are unchecked. About a fifth of the library was added after this comparison: most of its magnets, ordered alloys and semimetals, every crystal of over 24 atoms, and those with Pr, Nd or a noble gas.", "properties": {"valence offset": {"bar": "missed, with a mean error in a change of 0.92 eV, against a bar of 0.35 and 1.76 for predicting no change", "least_change_taken_as_resolved": "0.95 eV"}, "conduction offset": {"bar": "missed, with a mean error in a change of 0.70 eV, against a bar of 0.35 and 1.42 for predicting no change", "least_change_taken_as_resolved": "0.95 eV"}}}, "warnings": ["Nothing tests whether the two crystals would react, or whether this interface could be grown. Other faces, endings or oxygen contents can give very different values."], "caution": "Some of these results are doubtful; see the notes after them.", "substrate": {"formula": "CaCd2P2", "space_group": "P-3m1", "lattice_lengths_A": [4.277, 4.277, 7.011], "face": "(10-11)", "cells_in_the_ending": 1, "outer_planes_before_relaxing": "Cd, P at 0.7 Å, Ca at 1.0 Å, P at 1.3 Å", "hse06_gap_eV": 1.62, "r2scan_rvv10_gap_without_spin_orbit_coupling_eV": 1.33, "spin_orbit_coupling_included": true, "bare_ionisation_energy_eV": 4.32, "bare_electron_affinity_eV": 2.71}, "film": {"formula": "Ag3AsS3", "space_group": "R3c", "lattice_lengths_A": [10.714, 10.714, 8.835], "face": "(11-20)", "cells_in_the_ending": 1, "outer_planes_before_relaxing": "Ag, AgS₂ at 0.7 Å, Ag at 1.4 Å, As₂S₂ at 2.5 Å", "note": "The lattice lengths are the unstrained crystal's, and the bare levels the strained film's.", "hse06_gap_eV": 1.78, "r2scan_rvv10_gap_without_spin_orbit_coupling_eV": 1.21, "spin_orbit_coupling_included": true, "bare_ionisation_energy_eV": 5.41, "bare_electron_affinity_eV": 3.63}, "fit": "2 cells of Ag₃AsS₃(11-20) on 3 of CaCd₂P₂(10-11), with [1-102] along [2-1-1-3], in 101.7 Å² and 245 atoms; the film is strained by −2.8% and −4.2% in the plane and +4.1% along its normal", "values": {"valence_offset_eV": -0.23, "conduction_offset_eV": -0.07, "work_of_separation_J_per_m2": 0.89, "shortest_distance_across_A": 2.42, "interface_dipole_eV": 0.86, "alignment": "between types I and II, as the two conduction edges are nearly level"}, "standard_errors": {}, "definitions": {"valence_offset_eV": "The film's valence edge less the substrate's.", "conduction_offset_eV": "The film's conduction edge less the substrate's.", "work_of_separation_J_per_m2": "The energy to part the interface into two relaxed slabs, with the film still strained.", "shortest_distance_across_A": "The shortest distance between an atom of the substrate and one of the film.", "interface_dipole_eV": "How far joining raises the film's levels against the substrate's, from where a common vacuum level puts them."}, "search": ["the learned potential PET-MAD, with D3's dispersion, relaxed 32 placings, and has a work of separation of 0.92 J/m² for this one", "CaCd₂P₂ ends, before relaxing and in one cell of its face, in Cd, P at 0.7 Å, Ca at 1.0 Å, P at 1.3 Å", "Ag₃AsS₃ ends, before relaxing and in one cell of its face, in Ag, AgS₂ at 0.7 Å, Ag at 1.4 Å, As₂S₂ at 2.5 Å"], "other_endings": [], "bonding": "shortest distance across 2.42 Å (Ag–P, the film's atom first); contacts within 1.17 times their covalent radii and 0.7 Å of both atoms' shortest: Ag–P 4.9 per nm² at 2.42–2.57 Å, S–Cd 2.9 per nm² at 2.63–2.76 Å, Ag–Cd 2.9 per nm² at 2.75–3.19 Å, S–Ca 2.0 per nm² at 2.89–3.06 Å, Ag–Ca 2.0 per nm² at 3.15–3.16 Å", "structure": {"cell_A": [[2.139, 7.929, 0.0], [-12.832, 0.0, 0.0], [0.0, 0.0, 64.0]], "symbols": "Cd P Ca P Cd Cd P Ca P Cd Cd P Ca P Cd Cd P Ca P Cd Cd P Ca P Cd Cd P Ca P Cd Cd P Ca P Cd Cd P Ca P Cd Cd P Ca P Cd Cd P Ca P Cd Cd P Ca P Cd Cd P Ca P Cd Cd P Ca P Cd Cd P Ca P Cd Cd P Ca P Cd Cd P Ca P Cd Cd P Ca P Cd Cd P Ca P Cd Cd P Ca P Cd Cd P Ca P Cd Cd P Ca P Cd Ag Ag S S Ag S As As S Ag S S Ag Ag Ag Ag S S Ag S As As S Ag S S Ag Ag Ag Ag S S Ag S As As S Ag S S Ag Ag Ag Ag S S Ag S As As S Ag S S Ag Ag Ag Ag S S Ag S As As S Ag S S Ag Ag Ag Ag S S Ag S As As S Ag S S Ag Ag Ag Ag S S Ag S As As S Ag S S Ag Ag Ag Ag S S Ag S As As S Ag S S Ag Ag Ag Ag S S Ag S As As S Ag S S Ag Ag Ag Ag S S Ag S As As S Ag S S Ag Ag", "substrate_atoms": 105, "positions_from_the_learned_potential_A": [[-8.55, 2.09, 7.31], [-6.41, 3.47, 7.5], [-8.56, 5.5, 7.93], [-6.42, 7.53, 8.08], [-6.42, 0.78, 8.97], [-6.42, 3.78, 10.09], [-8.55, 5.12, 10.84], [-6.42, 7.19, 11.14], [-6.42, 1.35, 11.48], [-8.55, 2.68, 12.13], [-8.55, 5.54, 13.41], [-6.42, 6.87, 14.1], [-6.42, 1.01, 14.41], [-8.55, 3.07, 14.72], [-6.42, 4.41, 15.41], [-6.42, 7.27, 16.69], [-6.42, 0.68, 17.38], [-8.55, 2.74, 17.69], [-6.42, 4.8, 17.99], [-8.55, 6.14, 18.68], [-6.42, 1.07, 19.96], [-8.55, 2.41, 20.65], [-6.42, 4.47, 20.96], [-8.55, 6.53, 21.27], [-6.42, 7.87, 21.96], [-8.55, 2.8, 23.24], [-6.42, 4.12, 23.97], [-8.57, 6.2, 24.25], [-8.59, 0.32, 24.56], [-6.43, 1.61, 25.19], [-6.4, 4.63, 26.53], [-8.55, 5.86, 27.29], [-8.62, 0.07, 27.76], [-6.36, 2.02, 27.74], [-8.52, 3.26, 28.4], [-4.28, 2.09, 7.31], [-2.14, 3.47, 7.5], [-4.28, 5.5, 7.93], [-2.14, 7.53, 8.08], [-2.14, 0.78, 8.97], [-2.14, 3.78, 10.09], [-4.28, 5.12, 10.84], [-2.14, 7.19, 11.14], [-2.14, 1.35, 11.48], [-4.28, 2.68, 12.13], [-4.28, 5.54, 13.41], [-2.14, 6.87, 14.1], [-2.14, 1.01, 14.41], [-4.28, 3.07, 14.72], [-2.14, 4.41, 15.41], [-2.14, 7.27, 16.69], [-2.14, 0.68, 17.38], [-4.28, 2.74, 17.69], [-2.14, 4.8, 17.99], [-4.28, 6.14, 18.68], [-2.14, 1.07, 19.96], [-4.28, 2.41, 20.65], [-2.14, 4.47, 20.96], [-4.28, 6.53, 21.27], [-2.14, 7.87, 21.96], [-4.28, 2.8, 23.24], [-2.15, 4.11, 23.9], [-4.31, 6.22, 24.23], [-4.25, 0.36, 24.5], [-2.11, 1.7, 25.33], [-2.11, 4.77, 26.35], [-4.27, 5.96, 27.27], [-2.08, 7.91, 27.37], [-2.07, 2.07, 27.95], [-4.18, 3.44, 28.17], [0.0, 2.09, 7.31], [-10.69, 3.47, 7.5], [-0.0, 5.5, 7.93], [-10.7, 7.53, 8.08], [-10.69, 0.78, 8.97], [-10.69, 3.78, 10.09], [0.0, 5.12, 10.84], [-10.69, 7.19, 11.14], [-10.69, 1.35, 11.48], [0.0, 2.68, 12.13], [-0.0, 5.54, 13.41], [-10.69, 6.87, 14.1], [-10.69, 1.01, 14.41], [-0.0, 3.07, 14.72], [-10.69, 4.41, 15.41], [-10.69, 7.27, 16.69], [-10.69, 0.68, 17.38], [-0.0, 2.74, 17.69], [-10.69, 4.8, 17.99], [0.0, 6.14, 18.68], [-10.69, 1.07, 19.96], [0.0, 2.41, 20.65], [-10.69, 4.47, 20.96], [-0.0, 6.53, 21.27], [-10.69, 7.87, 21.96], [-0.0, 2.8, 23.24], [-10.68, 4.14, 23.87], [0.04, 6.21, 24.18], [-0.02, 0.35, 24.52], [-10.72, 1.67, 25.18], [-10.76, 4.58, 26.46], [0.03, 6.0, 27.04], [-12.8, 0.05, 27.56], [-10.82, 2.25, 27.68], [-0.38, 3.98, 28.64], [-0.17, 7.6, 56.14], [-5.85, 5.71, 55.9], [-1.63, 5.52, 56.1], [-5.25, 3.52, 56.69], [-3.44, 6.56, 54.77], [-4.02, 1.02, 54.75], [-7.73, 1.33, 54.35], [-3.98, 3.3, 54.83], [-5.69, 7.03, 53.91], [-7.41, 4.6, 53.29], [-1.65, 5.89, 52.63], [-5.24, 3.49, 52.86], [-5.0, 0.71, 52.39], [-4.47, 5.54, 51.75], [-1.98, 3.76, 51.4], [-7.59, 2.25, 50.81], [-2.46, 1.5, 50.67], [-4.22, 7.72, 50.55], [-4.55, 2.54, 49.99], [-2.78, 5.03, 48.99], [-6.46, 5.3, 48.82], [-2.72, 7.29, 48.88], [-6.52, 3.04, 48.71], [-8.29, 0.57, 47.7], [-2.61, 1.78, 47.15], [-4.07, 7.44, 47.03], [-3.85, 4.24, 46.89], [-5.72, 1.77, 46.3], [-0.91, 7.72, 45.82], [-6.52, 6.22, 45.23], [-1.39, 5.46, 45.09], [-5.29, 3.75, 44.97], [-3.48, 6.51, 44.42], [-3.85, 1.06, 43.42], [-7.53, 1.34, 43.25], [-3.79, 3.33, 43.3], [-5.45, 7.0, 43.13], [-7.22, 4.54, 42.13], [-1.54, 5.74, 41.58], [-5.14, 3.48, 41.46], [-4.92, 0.27, 41.32], [-4.65, 5.73, 40.72], [-1.98, 3.76, 40.25], [-7.59, 2.25, 39.65], [-2.46, 1.5, 39.51], [-4.22, 7.72, 39.4], [-4.55, 2.54, 38.84], [-2.78, 5.03, 37.84], [-6.46, 5.3, 37.67], [-2.72, 7.29, 37.72], [-6.52, 3.04, 37.55], [-8.29, 0.57, 36.55], [-2.61, 1.78, 36.0], [-4.07, 7.44, 35.88], [-3.85, 4.24, 35.74], [-5.72, 1.75, 35.13], [-3.15, 0.0, 34.41], [-6.52, 6.32, 34.08], [-1.35, 5.52, 33.95], [-5.26, 3.73, 33.84], [-3.48, 6.54, 33.36], [-3.91, 1.04, 32.0], [-7.62, 1.37, 32.0], [-3.64, 3.26, 32.29], [-5.36, 7.02, 31.92], [-7.1, 4.56, 31.63], [-1.41, 5.84, 30.29], [-4.99, 3.94, 30.59], [-5.48, 1.23, 29.97], [-3.96, 6.32, 29.77], [-7.66, 3.64, 56.14], [-0.51, 1.75, 55.9], [-9.11, 1.55, 56.1], [-10.6, 7.49, 56.69], [-10.93, 2.59, 54.77], [-9.37, 4.98, 54.75], [-0.24, 5.29, 54.35], [-9.33, 7.27, 54.83], [-0.35, 3.06, 53.91], [-2.06, 0.63, 53.29], [-9.14, 1.92, 52.63], [-10.59, 7.45, 52.86], [-10.34, 4.67, 52.39], [-11.96, 1.57, 51.75], [-7.32, 7.72, 51.4], [-0.1, 6.22, 50.81], [-7.81, 5.46, 50.67], [-11.7, 3.75, 50.55], [-9.89, 6.51, 49.99], [-10.26, 1.06, 48.99], [-1.11, 1.34, 48.82], [-10.2, 3.33, 48.88], [0.96, 7.0, 48.71], [-0.81, 4.54, 47.7], [-7.96, 5.74, 47.15], [-11.56, 3.48, 47.03], [-11.33, 0.27, 46.89], [-11.07, 5.73, 46.3], [-8.39, 3.76, 45.82], [-1.17, 2.25, 45.23], [-8.88, 1.5, 45.09], [-10.63, 7.72, 44.97], [-10.96, 2.54, 44.42], [-9.2, 5.03, 43.42], [-0.04, 5.3, 43.25], [-9.13, 7.29, 43.3], [-0.11, 3.04, 43.13], [-1.87, 0.57, 42.13], [-9.03, 1.78, 41.58], [-10.49, 7.44, 41.46], [-10.26, 4.24, 41.32], [-12.14, 1.77, 40.72], [-7.32, 7.72, 40.25], [-0.1, 6.22, 39.65], [-7.81, 5.46, 39.51], [-11.7, 3.75, 39.4], [-9.89, 6.51, 38.84], [-10.26, 1.06, 37.84], [-1.11, 1.34, 37.67], [-10.2, 3.33, 37.72], [0.96, 7.0, 37.55], [-0.81, 4.54, 36.55], [-7.96, 5.74, 36.0], [-11.56, 3.48, 35.88], [-11.33, 0.27, 35.74], [-11.12, 5.75, 35.16], [-8.36, 3.7, 34.74], [-1.13, 2.38, 34.1], [-8.92, 1.5, 33.9], [2.09, 7.78, 33.88], [-10.92, 2.73, 33.2], [-9.4, 5.05, 32.04], [-0.06, 5.46, 32.06], [-9.29, 7.36, 32.18], [-0.12, 3.17, 31.92], [-2.48, 0.45, 29.94], [-9.11, 1.48, 30.35], [-10.68, 7.75, 30.41], [-9.16, 5.66, 29.61], [-11.63, 2.18, 30.03]], "relaxed_positions_A": [[-8.55, 2.09, 7.31], [-6.41, 3.47, 7.5], [-8.56, 5.5, 7.93], [-6.42, 7.53, 8.08], [-6.42, 0.78, 8.97], [-6.42, 3.78, 10.09], [-8.55, 5.12, 10.84], [-6.42, 7.19, 11.14], [-6.42, 1.35, 11.48], [-8.55, 2.68, 12.13], [-8.55, 5.54, 13.41], [-6.42, 6.87, 14.1], [-6.42, 1.01, 14.41], [-8.55, 3.07, 14.72], [-6.42, 4.41, 15.41], [-6.42, 7.27, 16.69], [-6.42, 0.68, 17.38], [-8.55, 2.74, 17.69], [-6.42, 4.8, 17.99], [-8.55, 6.14, 18.68], [-6.42, 1.07, 19.96], [-8.55, 2.41, 20.65], [-6.42, 4.47, 20.96], [-8.55, 6.53, 21.27], [-6.42, 7.87, 21.96], [-8.55, 2.8, 23.24], [-6.42, 4.12, 23.98], [-8.58, 6.2, 24.25], [-8.58, 0.31, 24.57], [-6.42, 1.61, 25.2], [-6.42, 4.64, 26.53], [-8.54, 5.87, 27.31], [-8.61, 0.07, 27.74], [-6.35, 2.01, 27.76], [-8.49, 3.27, 28.48], [-4.28, 2.09, 7.31], [-2.14, 3.47, 7.5], [-4.28, 5.5, 7.93], [-2.14, 7.53, 8.08], [-2.14, 0.78, 8.97], [-2.14, 3.78, 10.09], [-4.28, 5.12, 10.84], [-2.14, 7.19, 11.14], [-2.14, 1.35, 11.48], [-4.28, 2.68, 12.13], [-4.28, 5.54, 13.41], [-2.14, 6.87, 14.1], [-2.14, 1.01, 14.41], [-4.28, 3.07, 14.72], [-2.14, 4.41, 15.41], [-2.14, 7.27, 16.69], [-2.14, 0.68, 17.38], [-4.28, 2.74, 17.69], [-2.14, 4.8, 17.99], [-4.28, 6.14, 18.68], [-2.14, 1.07, 19.96], [-4.28, 2.41, 20.65], [-2.14, 4.47, 20.96], [-4.28, 6.53, 21.27], [-2.14, 7.87, 21.96], [-4.28, 2.8, 23.24], [-2.15, 4.11, 23.91], [-4.31, 6.22, 24.22], [-4.24, 0.35, 24.51], [-2.1, 1.7, 25.33], [-2.1, 4.8, 26.35], [-4.26, 5.97, 27.27], [-2.07, 7.92, 27.36], [-2.07, 2.05, 27.97], [-4.18, 3.44, 28.14], [0.0, 2.09, 7.31], [-10.69, 3.47, 7.5], [-0.0, 5.5, 7.93], [-10.7, 7.53, 8.08], [-10.69, 0.78, 8.97], [-10.69, 3.78, 10.09], [0.0, 5.12, 10.84], [-10.69, 7.19, 11.14], [-10.69, 1.35, 11.48], [0.0, 2.68, 12.13], [0.0, 5.54, 13.41], [-10.69, 6.87, 14.1], [-10.69, 1.01, 14.41], [0.0, 3.07, 14.72], [-10.69, 4.41, 15.41], [-10.69, 7.27, 16.69], [-10.69, 0.68, 17.38], [0.0, 2.74, 17.69], [-10.69, 4.8, 17.99], [0.0, 6.14, 18.68], [-10.69, 1.07, 19.96], [0.0, 2.41, 20.65], [-10.69, 4.47, 20.96], [0.0, 6.53, 21.27], [-10.69, 7.87, 21.96], [0.0, 2.8, 23.24], [-10.68, 4.15, 23.87], [0.05, 6.21, 24.19], [-0.01, 0.34, 24.53], [-10.72, 1.67, 25.18], [-10.74, 4.57, 26.47], [0.05, 5.99, 27.08], [-12.78, 0.05, 27.56], [-10.76, 2.23, 27.71], [-0.38, 3.97, 28.66], [-0.18, 7.6, 56.15], [-5.86, 5.71, 55.9], [-1.63, 5.52, 56.1], [-5.25, 3.52, 56.7], [-3.44, 6.56, 54.78], [-4.02, 1.02, 54.76], [-7.73, 1.33, 54.36], [-3.98, 3.31, 54.83], [-5.7, 7.03, 53.91], [-7.41, 4.6, 53.29], [-1.66, 5.89, 52.64], [-5.25, 3.49, 52.87], [-5.0, 0.71, 52.39], [-4.47, 5.54, 51.76], [-1.98, 3.76, 51.41], [-7.59, 2.25, 50.81], [-2.47, 1.5, 50.67], [-4.22, 7.72, 50.56], [-4.55, 2.55, 50.0], [-2.78, 5.03, 49.0], [-6.46, 5.31, 48.83], [-2.72, 7.29, 48.88], [-6.53, 3.04, 48.71], [-8.29, 0.57, 47.71], [-2.62, 1.78, 47.16], [-4.08, 7.45, 47.04], [-3.85, 4.24, 46.9], [-5.73, 1.77, 46.3], [-0.91, 7.72, 45.83], [-6.52, 6.22, 45.24], [-1.4, 5.47, 45.1], [-5.29, 3.75, 44.98], [-3.48, 6.51, 44.42], [-3.85, 1.06, 43.42], [-7.53, 1.34, 43.25], [-3.79, 3.33, 43.3], [-5.46, 7.01, 43.14], [-7.23, 4.54, 42.13], [-1.55, 5.74, 41.58], [-5.14, 3.48, 41.46], [-4.92, 0.27, 41.32], [-4.66, 5.74, 40.73], [-1.98, 3.76, 40.25], [-7.59, 2.25, 39.66], [-2.47, 1.5, 39.52], [-4.22, 7.72, 39.4], [-4.55, 2.55, 38.85], [-2.78, 5.03, 37.85], [-6.46, 5.31, 37.67], [-2.72, 7.29, 37.73], [-6.53, 3.04, 37.56], [-8.29, 0.57, 36.56], [-2.62, 1.78, 36.0], [-4.08, 7.45, 35.88], [-3.85, 4.24, 35.75], [-5.72, 1.77, 35.18], [-3.19, 0.08, 34.31], [-6.5, 6.22, 34.05], [-1.31, 5.54, 34.0], [-5.27, 3.73, 33.86], [-3.49, 6.48, 33.45], [-3.93, 1.06, 32.0], [-7.61, 1.37, 32.05], [-3.66, 3.28, 32.28], [-5.31, 7.04, 31.96], [-7.14, 4.59, 31.5], [-1.43, 5.88, 30.35], [-5.0, 3.96, 30.59], [-5.51, 1.19, 29.98], [-4.0, 6.31, 29.77], [-7.66, 3.64, 56.15], [-0.51, 1.75, 55.9], [-9.11, 1.55, 56.1], [-10.6, 7.49, 56.7], [-10.93, 2.6, 54.78], [-9.37, 4.98, 54.76], [-0.24, 5.3, 54.36], [-9.33, 7.27, 54.83], [-0.35, 3.06, 53.91], [-2.07, 0.63, 53.29], [-9.14, 1.93, 52.64], [-10.59, 7.45, 52.87], [-10.35, 4.67, 52.39], [-11.96, 1.58, 51.76], [-7.33, 7.72, 51.41], [-0.11, 6.22, 50.81], [-7.81, 5.47, 50.67], [-11.71, 3.75, 50.56], [-9.9, 6.51, 50.0], [-10.27, 1.06, 49.0], [-1.12, 1.34, 48.83], [-10.21, 3.33, 48.88], [0.96, 7.01, 48.71], [-0.81, 4.54, 47.71], [-7.96, 5.74, 47.16], [-11.56, 3.48, 47.04], [-11.34, 0.27, 46.9], [-11.07, 5.74, 46.3], [-8.4, 3.76, 45.83], [-1.18, 2.25, 45.24], [-8.88, 1.5, 45.1], [-10.64, 7.72, 44.98], [-10.97, 2.55, 44.42], [-9.2, 5.03, 43.42], [-0.05, 5.31, 43.25], [-9.14, 7.29, 43.3], [-0.11, 3.04, 43.14], [-1.88, 0.57, 42.13], [-9.03, 1.78, 41.58], [-10.49, 7.45, 41.46], [-10.27, 4.24, 41.32], [-12.14, 1.77, 40.73], [-7.33, 7.72, 40.25], [-0.11, 6.22, 39.66], [-7.81, 5.47, 39.52], [-11.71, 3.75, 39.4], [-9.9, 6.51, 38.85], [-10.27, 1.06, 37.85], [-1.12, 1.34, 37.67], [-10.21, 3.33, 37.73], [0.96, 7.01, 37.56], [-0.81, 4.54, 36.56], [-7.96, 5.74, 36.0], [-11.56, 3.48, 35.88], [-11.34, 0.27, 35.75], [-11.14, 5.78, 35.21], [-8.4, 3.74, 34.69], [-1.12, 2.36, 34.12], [-8.92, 1.49, 33.94], [2.1, 7.78, 33.89], [-10.95, 2.7, 33.26], [-9.4, 5.05, 32.11], [-0.05, 5.46, 32.08], [-9.27, 7.35, 32.21], [-0.11, 3.17, 31.94], [-2.48, 0.47, 29.94], [-9.11, 1.49, 30.4], [-10.67, 7.73, 30.44], [-9.16, 5.67, 29.64], [-11.64, 2.17, 30.05]], "largest_force_eV_per_A": 0.018}, "notes_on_the_results": {"warnings": ["The joined cell has rearranged, moving an atom of Ag in Ag₃AsS₃ by 1.9 Å, and another search could end elsewhere.", "Alone, the slab of Ag₃AsS₃ has rearranged, moving an atom of Ag by 1.8 Å. Its bare levels are that slab's, and the work is measured against it."]}, "run_times": ["structure search with the learned potential PET-MAD and D3 (245 atoms): 424 s on 16 vCPUs (Intel Xeon).", "r²SCAN+rVV10 potentials and edges of a bulk crystal in our DFT code, 2 runs (5 to 14 atoms): 6 to 33 s each on 16 vCPUs (AMD EPYC).", "HSE06 band edges of a bulk crystal in our DFT code, 2 runs (5 to 14 atoms): 10 to 117 s each on 16 vCPUs (AMD EPYC).", "r²SCAN+rVV10 relaxation of a slab in our DFT code, 3 runs (105 to 245 atoms): 116 to 1,270 s each on 16 vCPUs (AMD EPYC, Intel Xeon).", "r²SCAN+rVV10 single point of a slab in our DFT code (245 atoms): 515 s on 60 vCPUs (AMD EPYC).", "r²SCAN+rVV10 single point of a slab in our DFT code, 2 runs (105 to 140 atoms): 99 to 218 s each on 16 vCPUs (AMD EPYC, Intel Xeon)."]}